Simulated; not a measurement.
{"property": "ideal tensile strength", "host": "Mo", "host_structure": "bcc", "load": "tension along [1 0 0]", "guest": "Ir on 1 of 16 Mo sites", "cell": "Mo15Ir", "series": ["The ideal strength of bcc Mo in tension along [1 0 0], with a guest on 1 of 16 Mo sites", "The ideal strength of bcc Mo in tension along [1 0 0], by its share of Ir on Mo sites"], "definition": "The crystal is stretched along [1 0 0], which is z, with its atoms and the other five stresses relaxed. The x axis is along [0 1 0]. The guests form an ordered, neutral superlattice, whether or not so much would dissolve. Its planes of guests can set the peak, so a random solution's strength may be quite different. The ideal strength is the first peak of the true stress against the engineering strain, along a path that keeps the cell's periodicity and the symmetry that the load leaves. It is an upper bound for a crystal with no defects, and real ones usually fail far below it.", "method": "r²SCAN, PBEsol and RPBE each relaxed the crystal and followed its own path, in VASP 6.6.1 (a patched build), in a cell of 16 atoms with 432 k-points and Methfessel–Paxton smearing of 0.2 eV. All values are from plane waves to 600 eV and the PAW datasets Mo_sv_GW and Ir_sv_GW. Stresses were corrected for the basis's Pulay stress. An optimiser of ours relaxed whatever the load's symmetry leaves free, until what was left should change the stress by about 1% or 0.02 GPa, though a point, even the peak, can be some 6% high where the crystal is about to give way. The highest point was then nudged, within that symmetry, and relaxed again more tightly. A fall of under 2% or 0.12 GPa isn't counted as a peak. The peak is the highest calculated point, so its strain can be off by half a step, and its stress can be about 2% low. The runs had no spin, and at the highest stress a start from parallel moments found no lower state. With no load, the cell was also relaxed from a shake, which found nothing over 0.015 eV lower. The pure host's path, on its own usual k-mesh, was tested near its highest stress, and further back if it was unstable there. The test took the phonons by finite displacements (Phonopy), at the 32 wavevectors of a supercell of 32 atoms with 216 k-points, and long waves in every direction from the elastic constants under that stress. It misses instabilities at other wavevectors, and any that has healed by that strain. Wavevectors are in the conventional cell's reciprocal vectors. There is no spin–orbit coupling, zero-point motion or temperature.", "known_errors": "Values of this sort haven't been checked against measurements. In a sample of cases, a finer k-mesh with less smearing moved most peaks by under 1%, but several metals' by up to 7%. Where a curve pauses, the mesh can also decide whether that pause counts as the first peak, and so change the value severalfold. Single points in a second code, our DFT code, on the same structures gave most peak stresses within 2%, and all over 1 GPa within 6%. A metal's first slope is less certain than its peak. In tests of a metal with a guest, the finer mesh moved changes from the pure host of under 20% by up to 2 percentage points, so a smaller change means little.", "peak_stress_GPa": {"r2SCAN": 25.3, "PBEsol": 23.5, "RPBE": 21.4}, "agreement": "The methods span 3.9 GPa, or 17% of their mean size.", "strain_at_the_peak_percent": {"r2SCAN": 12.5, "PBEsol": 11.2, "RPBE": 11.2}, "how_the_path_ends": {"r2SCAN, PBEsol and RPBE": "The stress passes through a smooth peak."}, "earlier_instability": "Whether a distortion that the path forbids sets in earlier wasn't tested. In r²SCAN, in the pure host, no tested phonon or long wave is clearly unstable at a strain of 12.5%, where the stress is 100% of its highest.", "pure_host_peak_stress_on_the_same_k_points_GPa": {"r2SCAN": 31.6, "PBEsol": 30.1, "RPBE": 27.4}, "change_from_the_pure_host_percent": {"r2SCAN": -19.8, "PBEsol": -22.1, "RPBE": -22.0}, "agreement_on_the_change": "The methods agree on the sign. They span 2.3 percentage points, or 11% of their mean size.", "unstrained_crystal": {"space_group": "Pm-3m (221)", "conventional_cell_to_which_the_indices_refer_as_a_mean_over_the_supercell": {"r2SCAN": {"a_ang": 3.145}, "PBEsol": {"a_ang": 3.126}, "RPBE": {"a_ang": 3.171}}, "volume_that_the_guest_adds_good_to_about_1_r2SCAN_ang3": -1.4, "structure_r2SCAN": {"cell_ang": [[0.0, 6.291, 0.0], [6.291, 0.0, 0.0], [0.0, 0.0, -6.291]], "atoms_ang": ["Mo 1.592 4.699 -4.699", "Mo 4.699 1.592 -4.699", "Mo 0.000 0.000 -3.145", "Mo 1.592 1.592 -1.592", "Mo 3.145 0.000 0.000", "Mo 0.000 3.145 0.000", "Mo 1.592 1.592 -4.699", "Mo 3.145 3.145 -3.145", "Mo 4.699 1.592 -1.592", "Mo 1.592 4.699 -1.592", "Mo 3.145 3.145 0.000", "Mo 4.699 4.699 -4.699", "Mo 0.000 3.145 -3.145", "Mo 3.145 0.000 -3.145", "Mo 4.699 4.699 -1.592", "Ir 0.000 0.000 0.000"]}}, "path_r2SCAN": {"columns": ["strain_percent", "stress_GPa", "energy_meV_per_atom", "volume_change_percent", "strain_along_x_percent", "strain_along_y_percent", "the_Mo–Mo_bond_that_stretches_most_ang"], "rows": ["0.0 | 0.03 | 0.0 | 0.0 | 0.0 | 0.0 | 3.183", "1.0 | 3.52 | 1.7 | 0.4 | -0.3 | -0.3 | 3.217", "2.5 | 8.48 | 10.4 | 1.1 | -0.7 | -0.7 | 3.268", "5.0 | 15.7 | 39.5 | 2.2 | -1.3 | -1.3 | 3.353", "7.5 | 21.1 | 83.0 | 3.2 | -2.0 | -2.0 | 3.441", "10.0 | 24.5 | 136.1 | 3.9 | -2.8 | -2.8 | 3.534", "11.2 | 25.3 | 164.6 | 4.2 | -3.2 | -3.2 | 3.582", "12.5 | 25.3 | 193.3 | 4.4 | -3.7 | -3.7 | 3.632", "13.8 | 24.5 | 221.3 | 4.4 | -4.2 | -4.2 | 3.682", "15.0 | 23.3 | 247.6 | 4.3 | -4.8 | -4.8 | 3.709"]}, "path_PBEsol_strain_percent_and_stress_GPa": "0.0 0.01; 1.0 3.5; 2.5 8.34; 5.0 15.3; 7.5 20.2; 10.0 23.0; 11.2 23.5; 12.5 23.0; 15.0 19.8", "path_RPBE_strain_percent_and_stress_GPa": "0.0 0.01; 1.0 3.14; 2.5 7.5; 5.0 13.7; 7.5 18.2; 10.0 20.9; 11.2 21.4; 12.5 21.2; 15.0 18.8", "at_the_highest_stress_r2SCAN": {"space_group": "P4/mmm (123)", "stresses_xx_yy_zz_yz_xz_xy_GPa_tension_positive": [0.0, 0.0, 25.3, 0.0, 0.0, 0.0], "bonds_in_the_cell_with_their_lengths_unstrained_and_here_ang": ["4 Mo–Mo: 3.18 to 3.63", "2 Mo–Ir: 3.15 to 3.54", "6 Mo–Mo: 3.15 to 3.54", "4 Mo–Mo: 3.11 to 3.44", "8 Mo–Mo: 2.71 to 2.81", "16 Mo–Mo: 2.74 to 2.81", "8 Mo–Mo: 2.69 to 2.75", "4 more sets", "12 Mo–Mo: 3.15 to 3.03", "4 Mo–Ir: 3.15 to 3.03", "8 Mo–Mo: 3.18 to 3.03"], "structure": {"cell_ang": [[0.0, 6.059, 0.0], [6.059, 0.0, 0.0], [0.0, 0.0, -7.077]], "atoms_ang": ["Mo 1.516 4.543 -5.261", "Mo 4.543 1.516 -5.261", "Mo 0.000 0.000 -3.539", "Mo 1.516 1.516 -1.816", "Mo 3.030 0.000 0.000", "Mo 0.000 3.030 0.000", "Mo 1.516 1.516 -5.261", "Mo 3.030 3.030 -3.539", "Mo 4.543 1.516 -1.816", "Mo 1.516 4.543 -1.816", "Mo 3.030 3.030 0.000", "Mo 4.543 4.543 -5.261", "Mo 0.000 3.030 -3.539", "Mo 3.030 0.000 -3.539", "Mo 4.543 4.543 -1.816", "Ir 0.000 0.000 0.000"]}}, "run_times": ["r²SCAN relaxation of the crystal, in VASP, 2 runs (1 atoms): 29 to 178 s each on 16 vCPUs (AMD EPYC).", "r²SCAN relaxations of the crystal with its guest, in VASP (16 atoms): 2,185 s on 32 vCPUs (Intel Xeon).", "r²SCAN relaxations along the path, in VASP, 5 runs (16 atoms): 1,072 to 1,391 s each on 32 vCPUs (AMD EPYC, Intel Xeon).", "r²SCAN relaxations along the path, in VASP, 2 runs (1 atoms): 404 to 839 s each on 16 vCPUs (AMD EPYC).", "r²SCAN phonons and stiffness of the unstrained crystal, in VASP (32 atoms): 2,504 s on 32 vCPUs (Intel Xeon).", "r²SCAN phonons and stiffness of the strained crystal, in VASP (32 atoms): 2,670 s on 32 vCPUs (Intel Xeon).", "r²SCAN single point at the peak, and a trial of moments, in VASP (16 atoms): 1,474 s on 32 vCPUs (AMD EPYC).", "PBEsol relaxation of the crystal, in VASP (16 atoms): 267 s on 32 vCPUs (AMD EPYC).", "PBEsol relaxations along the path, in VASP, 3 runs (16 atoms): 364 to 1,252 s each on 32 vCPUs (AMD EPYC, Intel Xeon).", "PBEsol relaxation of the crystal, in VASP (1 atoms): 20 s on 16 vCPUs (AMD EPYC).", "PBEsol relaxations along the path, in VASP (1 atoms): 135 s on 16 vCPUs (AMD EPYC).", "RPBE relaxation of the crystal, in VASP (16 atoms): 476 s on 32 vCPUs (AMD EPYC).", "RPBE relaxations along the path, in VASP, 2 runs (16 atoms): 1,274 to 1,478 s each on 32 vCPUs (AMD EPYC, Intel Xeon).", "RPBE relaxation of the crystal, in VASP (1 atoms): 20 s on 16 vCPUs (AMD EPYC).", "RPBE relaxations along the path, in VASP (1 atoms): 184 s on 16 vCPUs (AMD EPYC)."]}